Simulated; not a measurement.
{"title": "Diffusion of F through Mo₂C, as an interstitial", "series": ["F in conducting carbides, between the sites", "Light impurities in Mo₂C, between the sites"], "method": "Plane-wave PAW DFT in VASP 6.6.1, in a neutral periodic cell of the ideal crystal, of fixed size, with no spin–orbit coupling. The supercells have no spin, though PBEsol tested the guest's main structures for a moment. The learned potentials PET-MAD-S 1.6 and PET-OMAD-S 1.0 proposed structures and shaped the optimiser's steps, and give none of the values. r²SCAN relaxed them with quicker settings: a coarse 2×2×2 k-mesh, a smearing of 0.2 eV, a cutoff of 400 eV, and softer PAW datasets, some with fewer semicore shells. Those also gave the guest's force constants, by central differences with the host held still. Its final energies are single points at 500 eV, with the recommended or harder datasets, on a 5×5×4 mesh in the coarse mesh's density (Harris's energy), extrapolated from a smearing of 0.1 eV to none. For those each structure was given any symmetry that it had within 0.1 Å, and stretched to those datasets' lattice, which was relaxed at 800 eV. r²SCAN+rVV10, PBEsol and RPBE gave single points at those structures on the coarse mesh, stretched to each one's own lattice (for r²SCAN+rVV10 only to first order, by the pressure), and take r²SCAN's correction for the mesh and its force constants. Each relaxed its own gases and elements.", "search": "Between them the potentials found 24 forms and tried 125 paths. r²SCAN's runs on those that could matter numbered 39 for single points, 4 for relaxations and 2 for searches for saddles. Each new saddle that converged was followed down to its ends. Twenty random cases were searched again, harder and from another seed but with the same potentials. They gave no path that was over 0.02 eV (1%) lower. The guest may push out a host atom that stays near, but the crystal has no other defect. In a real film, grain boundaries are often much faster than the lattice.", "definitions": "A migration barrier is the highest saddle of the lowest path found on which the guest can travel without end in those directions, over its lowest form. Directions are on the conventional cell's three axes. The diffusivity is a lone interstitial's, from harmonic transition-state theory for each hop found, summed over the crystal's network of them. It counts only the guest's own vibrations, and leaves out the host's, tunnelling, recrossing, expansion, melting and changes of phase. The theory fails where a barrier is under a few kT, and an error of 0.1 eV is 0.75 decades at 400 °C. The activation energy and D₀ are those of the tangent to ln D against 1/kT. The permeability is the interstitials' steady flux times a film's thickness, with 1 bar of each named gas on one side and no guest on the other. It assumes a dilute solution, surfaces in equilibrium with the gases, and that no compound of the guest forms, so under a reactive gas it's only a coefficient, to be scaled down to the guest's real activity. A relaxation volume is the defect's swelling of the crystal at a fixed shape: the rise in the cell's pressure times its volume, over the bulk modulus for an even scaling of the perfect crystal. A free crystal's can differ much where the crystal is anisotropic or its atoms shift under pressure, and a small one even in sign. The strain energy is roughly what the even swelling would release, and hasn't been taken off.", "known_errors": "We found no sound measurement for this sort of guest and host, so these values are unchecked. In tests, a still finer mesh moved barriers by up to 0.04 eV (3%) in eight cases, harder datasets at 600 eV by up to 0.01 eV (1%) in six, and a self-consistent density by as much in five. The fine mesh's own correction can be 0.2 eV (about 10%), so the path that the coarse one chose may not be quite the lowest. The cell's size wasn't tested. Relaxation volumes come from the coarse mesh, and were up to 12% off for five interstitials, and probably about 20% for copper's vacancy, though one doubtful test gave 50%. A hop that seemed to lie well under the highest had only one single point, which can miss its top.", "host": {"name": "Mo₂C", "structure": "anti-α-PbO₂ type", "space_group": "Pbcn (60)", "r²SCAN lattice constants, Å": [4.728, 6.056, 5.215], "r²SCAN bulk modulus, under a uniform stretch with no relaxation, GPa": 315, "supercell": "144 sites, about 12 Å or more from their images", "formation energy, eV per atom": {"r²SCAN": -0.17, "r²SCAN+rVV10": -0.17, "PBEsol": -0.2, "RPBE": -0.18}, "r²SCAN mean Bader charges, e": {"Mo": 0.77, "C": -1.54}}, "traps": "In r²SCAN, the C vacancy binds this guest by 0.72 eV. In r²SCAN, the Mo vacancy binds this guest by 2.31 eV. Such traps lower the effective diffusivity, but not the steady permeation by interstitials.", "values": {"migration barrier along [0 0 1], eV": {"static": {"r²SCAN": 0.45, "r²SCAN+rVV10": 0.44, "PBEsol": 0.33, "RPBE": 0.3}, "with zero-point energies": {"r²SCAN": 0.44, "r²SCAN+rVV10": 0.43, "PBEsol": 0.33, "RPBE": 0.29}}, "migration barrier in all three dimensions, eV": {"static": {"r²SCAN": 1.94, "r²SCAN+rVV10": 1.95, "PBEsol": 1.93, "RPBE": 1.81}, "with zero-point energies": {"r²SCAN": 1.95, "r²SCAN+rVV10": 1.97, "PBEsol": 1.95, "RPBE": 1.83}}, "agreement": "r²SCAN, r²SCAN+rVV10, PBEsol and RPBE put the lowest static barrier from 0.30 to 0.45 eV, a spread of 33% of r²SCAN's value. Only r²SCAN is at its own minimum and saddle, which may explain part of that.", "diffusivity in the fastest direction": {"direction, in r²SCAN at 400 °C": "along [0 0 1]", "log₁₀ D, with D in m²/s": {"100 °C": {"r²SCAN": -13.2, "r²SCAN+rVV10": -13.1, "PBEsol": -11.3, "RPBE": -11.2}, "400 °C": {"r²SCAN": -10.5, "r²SCAN+rVV10": -10.5, "PBEsol": -9.4, "RPBE": -9.5}, "800 °C": {"r²SCAN": -9.3, "r²SCAN+rVV10": -9.3, "PBEsol": -8.6, "RPBE": -8.6}}, "activation energy at 400 °C, eV": {"r²SCAN": 0.44, "r²SCAN+rVV10": 0.43, "PBEsol": 0.3, "RPBE": 0.29}, "log₁₀ D₀ at 400 °C, with D₀ in m²/s": {"r²SCAN": -7.2, "r²SCAN+rVV10": -7.2, "PBEsol": -7.2, "RPBE": -7.3}}, "diffusivity in the slowest direction": {"direction, in r²SCAN at 400 °C": "along [1 0 0]", "log₁₀ D, with D in m²/s": {"100 °C": {"r²SCAN": -33.2, "r²SCAN+rVV10": -33.5, "PBEsol": -32.8, "RPBE": -31.7}, "400 °C": {"r²SCAN": -21.6, "r²SCAN+rVV10": -21.7, "PBEsol": -21.3, "RPBE": -20.7}, "800 °C": {"r²SCAN": -16.2, "r²SCAN+rVV10": -16.3, "PBEsol": -16.0, "RPBE": -15.7}}, "activation energy at 400 °C, eV": {"r²SCAN": 1.93, "r²SCAN+rVV10": 1.95, "PBEsol": 1.9, "RPBE": 1.81}, "log₁₀ D₀ at 400 °C, with D₀ in m²/s": {"r²SCAN": -7.1, "r²SCAN+rVV10": -7.1, "PBEsol": -7.0, "RPBE": -7.1}}, "log₁₀ of the permeability in the fastest direction, in atoms m⁻¹ s⁻¹": {"under F₂": {"100 °C": {"r²SCAN": 7.1, "r²SCAN+rVV10": 7.8, "PBEsol": 1.5, "RPBE": -1.9}, "400 °C": {"r²SCAN": 11.8, "r²SCAN+rVV10": 12.2, "PBEsol": 8.7, "RPBE": 6.8}, "800 °C": {"r²SCAN": 14.0, "r²SCAN+rVV10": 14.3, "PBEsol": 12.1, "RPBE": 10.9}}, "under HF and H₂": {"100 °C": {"r²SCAN": -30.3, "r²SCAN+rVV10": -29.6, "PBEsol": -35.6, "RPBE": -37.6}, "400 °C": {"r²SCAN": -9.1, "r²SCAN+rVV10": -8.7, "PBEsol": -12.1, "RPBE": -13.2}, "800 °C": {"r²SCAN": 0.8, "r²SCAN+rVV10": 1.1, "PBEsol": -1.0, "RPBE": -1.7}}}}, "the lowest form, in r²SCAN": {"form": "The guest lies 1.43 Å from the nearest site, which is one of Mo.", "guest's nearest atoms' distances, Å": {"Mo": [2.01, 2.02, 2.49], "C": [2.59]}, "guest's Bader charge, e": -0.8, "guest's Bader volume, Å³": 8.6, "quanta of the guest's vibrations, meV": [12, 17, 78], "relaxation volume, Å³": 9.9, "strain energy of the fixed cell, eV": 0.05, "atoms around the guest (x y z from it, Å)": "Mo -1.42 -1.20 -0.75; Mo 1.61 1.09 0.54; Mo -1.06 0.68 2.14; C 0.01 2.28 1.24; Mo -1.17 2.33 -0.50; C -2.25 -0.80 1.20; C -2.24 0.68 -1.41; C 0.19 -2.38 -1.44; Mo 1.24 -0.81 -2.38; C 2.41 -0.81 1.20; Mo 1.36 -2.46 0.29; C 2.41 0.67 -1.41; Mo 1.28 -0.81 2.93; Mo -1.14 -2.36 2.08; Mo -1.09 0.68 -3.13; Mo 1.31 2.23 -2.29"}, "the highest saddle for travel along [0 0 1], in r²SCAN": {"on a hop in which": "the guest moves 1.72 Å", "form": "The guest lies 1.7 Å from the nearest site, which is one of Mo.", "guest's nearest atoms' distances, Å": {"Mo": [2.08, 2.09, 2.22, 2.51, 2.65], "C": [2.44, 2.49]}, "guest's Bader charge, e": -0.83, "guest's Bader volume, Å³": 8.3, "quanta of the guest's vibrations across the path, meV": [31, 63], "relaxation volume, Å³": 9.7, "strain energy of the fixed cell, eV": 0.05, "atoms around the guest (x y z from it, Å)": "Mo -1.47 -1.43 -0.36; Mo 1.41 0.54 -1.44; Mo 1.21 -1.21 1.42; C 2.37 0.34 0.49; C -2.42 0.32 0.47; Mo -1.41 2.02 -0.46; Mo -1.32 0.35 2.27; C 0.01 -2.70 0.47; Mo 1.31 1.96 1.43; C -0.12 1.84 -2.11; Mo 1.18 -2.76 -1.25; Mo -1.19 0.30 -3.06; C -0.02 3.32 0.48; C 2.34 -1.18 -2.15; C -2.44 -1.17 -2.16"}, "the highest saddle for travel in all three dimensions, in r²SCAN": {"on a hop in which": "the guest moves 3.13 Å", "form": "The guest lies 1.54 Å from the nearest site, which is one of Mo.", "guest's nearest atoms' distances, Å": {"Mo": [2.01, 2.06, 2.11, 2.39], "C": [2.22, 2.25, 2.31]}, "guest's Bader charge, e": -0.78, "guest's Bader volume, Å³": 7.6, "quanta of the guest's vibrations across the path, meV": [66, 75], "relaxation volume, Å³": 12.1, "strain energy of the fixed cell, eV": 0.08, "atoms around the guest (x y z from it, Å)": "Mo -0.55 -0.01 -1.93; Mo -0.15 -1.70 1.16; Mo 0.03 1.75 1.17; C 1.24 1.74 -0.59; C -1.47 -1.57 -0.67; C 1.08 0.07 2.03; Mo 2.36 0.21 0.34; Mo -2.70 -0.08 0.17; Mo -0.20 -2.97 -1.54; Mo -0.15 3.05 -1.51; C 1.01 0.04 -3.29"}, "path": {"about": "These hops can be repeated without end, with any steps between forms that differ by under 0.35 Å, which are taken to have no barrier and aren't listed. Energies here are r²SCAN's with the quicker settings, which can be 0.1 eV or more off, over form A, which is the lowest. A form with no energy wasn't fully relaxed in DFT, and its shape may be a learned potential's.", "forms": {"A": {"energy, eV": 0.0, "form": "The guest lies 1.43 Å from the nearest site, which is one of Mo.", "guest's nearest atoms' distances, Å": {"Mo": [2.01, 2.02, 2.49], "C": [2.59]}}, "B": {"energy, eV": 0.12, "form": "The guest lies 1.87 Å from the nearest site, which is one of Mo.", "guest's nearest atoms' distances, Å": {"Mo": [2.21, 2.21, 2.25, 2.25, 2.56, 2.56], "C": [2.44, 2.44, 2.57, 2.79, 2.79]}}}, "hops": [{"from": "A", "to": "B", "in which": "the guest moves 1.72 Å", "top, eV": 0.45}, {"from": "B", "to": "A", "in which": "the guest moves 1.72 Å", "top, eV": 0.45}]}, "run_times": ["a perfect crystal, relaxed in r²SCAN in VASP, 4 runs (1 to 12 atoms): 68 to 1,461 s each on 32 vCPUs (AMD EPYC, Intel Xeon).", "a perfect crystal, relaxed in PBEsol in VASP, 3 runs (1 to 12 atoms): 40 to 819 s each on 32 vCPUs (AMD EPYC).", "a perfect crystal, relaxed in RPBE in VASP, 3 runs (1 to 12 atoms): 35 to 902 s each on 32 vCPUs (AMD EPYC, Intel Xeon).", "a perfect crystal, relaxed in r²SCAN+rVV10 in VASP, 3 runs (1 to 12 atoms): 50 to 835 s each on 32 vCPUs (AMD EPYC, Intel Xeon).", "a reference gas, relaxed in r²SCAN in VASP, with its vibrations, 3 runs (2 atoms): 197 to 355 s each on 16 vCPUs (AMD EPYC, Intel Xeon).", "a reference gas, relaxed in PBEsol in VASP, with its vibrations, 3 runs (2 atoms): 142 to 195 s each on 16 vCPUs (AMD EPYC, Intel Xeon).", "a reference gas, relaxed in RPBE in VASP, with its vibrations, 3 runs (2 atoms): 90 to 153 s each on 16 vCPUs (AMD EPYC).", "a reference gas, relaxed in r²SCAN+rVV10 in VASP, with its vibrations, 3 runs (2 atoms): 550 to 829 s each on 16 vCPUs (AMD EPYC).", "single points in r²SCAN and r²SCAN+rVV10 in VASP, with Bader charges by critic2, and r²SCAN's levels on the fine mesh, 5 runs (144 to 145 atoms): 6,615 to 19,902 s each on 32 vCPUs (AMD EPYC, Intel Xeon).", "a PBEsol single point in VASP, on the coarse mesh, 5 runs (144 to 145 atoms): 1,080 to 2,062 s each on 16 vCPUs (AMD EPYC, Intel Xeon).", "a RPBE single point in VASP, on the coarse mesh, 5 runs (144 to 145 atoms): 1,718 to 2,931 s each on 16 vCPUs (AMD EPYC, Intel Xeon).", "a search for forms and paths with the learned potential PET-MAD-S 1.6, which only proposes structures (145 atoms): 2,008 s on 8 vCPUs (AMD EPYC).", "a search for forms and paths with the learned potential PET-OMAD-S 1.0, which only proposes structures (145 atoms): 946 s on 8 vCPUs (AMD EPYC).", "the choice of the next runs, with any further paths from the learned potential PET-MAD-S 1.6, 6 runs: 2 to 306 s each on 4 vCPUs (AMD EPYC, Intel Xeon).", "a r²SCAN single point in VASP, to screen a proposed structure, 39 runs (145 atoms): 1,093 to 3,368 s each on 16 vCPUs (AMD EPYC, Intel Xeon).", "a r²SCAN relaxation in VASP, with the guest's force constants, 4 runs (145 atoms): 5,396 to 8,186 s each on 32 vCPUs (AMD EPYC).", "a r²SCAN search for a saddle in VASP, with the guest's force constants and a descent to its ends, 2 runs (145 atoms): 5,621 to 19,698 s each on 32 vCPUs (Intel Xeon).", "PBEsol single points in VASP, with and without spin, 2 runs (145 atoms): 4,570 to 5,289 s each on 16 vCPUs (AMD EPYC, Intel Xeon)."]}